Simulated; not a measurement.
{"material": "P2₁2₁2 Pd₇Se₄(110) on I4/m Ba₂CaWO₆(101)", "family": "metals on semiconductors and insulators", "design": {"substrate": "Ba2CaWO6", "film": "Pd7Se4", "fit": 1}, "method": "One abrupt interface between two stoichiometric slabs in vacuum, at 0 K, with the film strained to the substrate. Indices are on the axes of each space group's standard setting. Each crystal was relaxed beforehand in r²SCAN+rVV10 in VASP. The learned potential PET-MAD ranked its faces and endings, and with D3 chose the arrangement, and but for magnetic metals and some other magnets set the film's thinning and inner displacements and each slab's far face, which DFT holds as they are. r²SCAN+rVV10 in our DFT code (PAW, 480 eV, dipole correction) relaxed up to 6 Å on each side of the interface, and the same atoms of each slab alone, for up to three pairs of endings. The values are those of the pair with the highest work of separation less the cost of its two cuts, which is the potential's less what the bare slabs gain in DFT. Band edges are those of the unstrained bulk crystals in HSE06, plus any spin–orbit shift from r²SCAN in VASP, lined up by the atoms' potentials in each slab's middle, and followed to the interface along any field there.", "check_against_measurements": {"summary": "The barriers were compared with published measurements on 249 pairs, whatever face was measured and with a pair's two barriers related by its measured gap, and were 0.45 eV off for electrons and 0.53 for holes (root mean square), with the largest misses on wide gaps. Their differences between two substrates under one metal beat predicting none, though for electrons only narrowly without the gaps of over 5 eV, but those between two metals on one substrate didn't: they were 0.44 eV off against 0.38, though 70% of those measured at 0.2 eV or more had the right sign. The works were compared with those of 62 pairs, mostly from liquid drops on ceramics or glass and then raised by 28% (the median by which the solid metals' calculated surface energies exceed their liquids' measured surface tensions), and were 0.76 J/m² too high on average, most of all on nitrides, SiC and diamond, and their differences were worse than predicting none (1.04 against 0.54 J/m²). The dipole is unchecked. Where two metals' barriers were calculated to differ by 0.65 eV or more, the measured difference was typically a third of that, so a ranking of metals is the calculation's, and may not hold in real contacts. The 25 electron barriers that were calculated at 0.6 eV or less, with 1.5 eV or more for holes, were 0.5 eV too low on average. About a fifth of the library was added after this comparison: most of its magnets, ordered alloys and semimetals, every crystal of over 24 atoms, and those with Pr, Nd or a noble gas. Eleven electron barriers with those metals, seven of them Cr's, were then 0.77 eV off, or 0.43 without Cr on BN, which was 2.2 eV too low. Three more were stopped unfinished.", "properties": {"electron barrier": {"bar": "missed, with an error in a change of substrate of 0.63 eV, against a bar of 0.40 and 1.31 for predicting no change", "least_change_taken_as_resolved": "0.65 eV"}, "hole barrier": {"bar": "missed, with an error in a change of substrate of 0.80 eV, against a bar of 0.40 and 1.71 for predicting no change", "least_change_taken_as_resolved": "0.8 eV"}}, "failed": {"a barrier's change between two metals on one substrate": "an error of 0.44 eV, against a bar of 0.40 and 0.38 for predicting no change", "work of separation": "an error in a change of 1.04 J/m², against a bar of 0.45 and 0.54 for predicting no change"}}, "known_limit": "Against measurements of liquid metals on crystals with a gap, this method's works of separation did worse than predicting no change. They are those of ideal, clean faces, and can be many times the measured ones, above all on diamond, SiC and nitrides. Our DFT code often warns that a k-mesh, which is shifted off Γ, lacks the crystal's symmetry. For 107 bulk crystals with that warning, the HSE06 gaps were within 0.1 eV of VASP's. Its effect on the slabs is untested.", "warnings": ["Nothing tests how far the two crystals would react in time, or whether this interface could be grown. Other faces, endings or oxygen contents can give very different values."], "caution": "Some of these results are doubtful; see the notes after them.", "substrate": {"formula": "Ba2CaWO6", "space_group": "I4/m", "lattice_lengths_A": [5.925, 5.925, 8.382], "face": "(101)", "cells_in_the_ending": 2, "outer_planes_before_relaxing": "Ca, Ba₂O₆ at 1.3 Å, W₂ at 2.4 Å", "on_the_relaxed_bare_face": "each element's outermost atom lies at a depth of 0.0 Å for Ca, 0.9 Å for O, 1.2 Å for Ba and 2.1 Å for W", "hse06_gap_eV": 4.25, "r2scan_rvv10_gap_without_spin_orbit_coupling_eV": 3.27, "spin_orbit_coupling_included": true, "bare_ionisation_energy_eV": 4.25, "bare_electron_affinity_eV": 0.0}, "film": {"formula": "Pd7Se4", "space_group": "P2_12_12", "lattice_lengths_A": [6.988, 10.298, 5.315], "face": "(110)", "cells_in_the_ending": 1, "outer_planes_before_relaxing": "Pd, Pd at 0.4 Å, PdSe at 0.9 Å, Pd₂Se₂ at 1.5 Å (the cut goes through a plane of Pd₂, and leaves it partly filled, with Pd)", "on_the_relaxed_bare_face": "each element's outermost atom lies at a depth of 0.0 Å for Se and 0.7 Å for Pd", "note": "The lattice lengths are the unstrained crystal's, and the bare levels the strained film's.", "bare_work_function_eV": 5.1}, "fit": "2 cells of Pd₇Se₄(110) on 4 of Ba₂CaWO₆(101), with [001] along [13-1], in 121.6 Å² and 248 atoms; the film is strained by −3.5% and −4.8% in the plane and +6.6% along its normal", "values": {"electron_barrier_eV": 2.11, "hole_barrier_eV": 2.13, "work_of_separation_J_per_m2": 0.92, "shortest_distance_across_A": 2.1, "interface_dipole_eV": 2.99}, "standard_errors": {"work_of_separation_J_per_m2": 0.03, "electron_barrier_eV": 0.07, "hole_barrier_eV": 0.07, "interface_dipole_eV": 0.01, "shortest_distance_across_A": 0.01}, "definitions": {"electron_barrier_eV": "The substrate's conduction edge less the Fermi level.", "hole_barrier_eV": "The Fermi level less the substrate's valence edge.", "work_of_separation_J_per_m2": "The energy to part the interface into two relaxed slabs, with the film still strained.", "shortest_distance_across_A": "The shortest distance between an atom of the substrate and one of the film.", "interface_dipole_eV": "How far joining raises the film's levels against the substrate's, from where a common vacuum level puts them.", "standard_errors": "Rough allowances for tied endings, a field in a slab, charge in r²SCAN's bands or a semimetal's gap on the k-mesh. They aren't statistical, and leave out the method's own error."}, "search": ["the learned potential PET-MAD, with D3's dispersion, relaxed 96 placings of 3 pairs of endings, and has a work of separation of 1.12 J/m² for this one", "Ba₂CaWO₆(101) is made neutral by a partly filled outer plane, and ends, before relaxing and in 2 cells of its face, in Ca, Ba₂O₆ at 1.3 Å, W₂ at 2.4 Å", "Pd₇Se₄ ends, before relaxing and in one cell of its face, in Pd, Pd at 0.4 Å, PdSe at 0.9 Å, Pd₂Se₂ at 1.5 Å (the cut goes through a plane of Pd₂, and leaves it partly filled, with Pd)", "Pd₇Se₄ is chiral, and the search may have laid it in either hand"], "other_endings": ["in the same DFT with Pd₇Se₄ ending in Pd₂, Pd at 0.6 Å, Pd₂Se₃ at 1.3 Å, Se at 1.7 Å, which ranks 0.01 J/m² behind: electron barrier 1.98 eV, hole barrier 2.26 eV, dipole +3.02 eV and work of separation 0.99 J/m², with a bare work function of 5.00 eV for Pd₇Se₄ and Pd–O nearest across (its joined cell's furthest atom, of Pd, moved 1.10 Å; less sure, for a rearranged bare slab)", "in the same DFT with Pd₇Se₄ ending in Pd, Pd at 0.5 Å, Pd₂Se₃ at 1.3 Å, Se at 1.6 Å (the cut goes through a plane of Pd₂, and leaves it partly filled, with Pd), which ranks 0.05 J/m² behind: electron barrier 2.27 eV, hole barrier 1.97 eV, dipole +2.80 eV and work of separation 1.04 J/m², with a bare work function of 5.08 eV for Pd₇Se₄ and Pd–O nearest across (its joined cell's furthest atom, of Pd, moved 1.67 Å; less sure, for a rearranged joined cell, a rearranged bare slab and a slab that may have changed form)", "another pair of endings ties with the first, in this ranking or in the potential's alone, so its values could have come first"], "bonding": "shortest distance across 2.10 Å (Pd–O, the film's atom first); contacts within 1.17 times their covalent radii and 0.7 Å of both atoms' shortest: Pd–O 4.9 per nm² at 2.10–2.38 Å, Se–Ca 3.3 per nm² at 2.87–3.32 Å, Pd–Ca 2.5 per nm² at 2.88–3.02 Å, Pd–Ba 4.9 per nm² at 3.12–4.07 Å", "structure": {"cell_A": [[-8.887, 5.132, 0.0], [-5.925, -10.264, 0.0], [0.0, 0.0, 44.8]], "symbols": "Ca Ba Ba O O O O O O W W O O O O O O Ba Ba Ca Ca Ba Ba O O O O O O W W O O O O O O Ba Ba Ca Ca Ba Ba O O O O O O W W O O O O O O Ba Ba Ca Ca Ba Ba O O O O O O W W O O O O O O Ba Ba Ca Ca Ba Ba O O O O O O W W O O O O O O Ba Ba Ca Ca Ba Ba O O O O O O W W O O O O O O Ba Ba Ca Ca Ba Ba O O O O O O W W O O O O O O Ba Ba Ca Ca Ba Ba O O O O O O W W O O O O O O Ba Ba Ca Pd Pd Se Pd Pd Se Se Se Pd Pd Pd Pd Pd Se Pd Se Se Pd Se Pd Pd Pd Pd Pd Se Pd Pd Se Se Se Pd Pd Pd Pd Pd Se Pd Se Se Pd Se Pd Pd Pd Pd Pd Se Pd Pd Se Se Se Pd Pd Pd Pd Pd Se Pd Se Se Pd Se Pd Pd Pd Pd Pd Se Pd Pd Se Se Se Pd Pd Pd Pd Pd Se Pd Se Se Pd Se Pd Pd Pd", "substrate_atoms": 160, "positions_from_the_learned_potential_A": [[-5.88, -3.38, 6.52], [-6.08, 0.11, 7.79], [-11.67, -0.08, 7.67], [-4.62, 2.46, 7.57], [-1.78, -2.71, 7.61], [-2.62, -0.06, 7.56], [-8.74, -0.16, 7.67], [-7.36, 2.72, 7.74], [-4.46, -2.11, 7.45], [-8.9, -1.7, 8.67], [-2.93, -1.7, 8.61], [-7.41, -1.06, 9.81], [-1.52, -1.08, 9.76], [-5.98, 1.86, 9.86], [-3.21, -3.27, 9.73], [-10.15, -0.8, 9.86], [-4.23, -0.76, 9.76], [-5.96, -3.41, 10.0], [-8.87, 1.71, 9.83], [-5.92, -0.0, 11.15], [-2.97, -5.12, 11.13], [-8.89, -1.71, 12.33], [-2.96, -1.71, 12.33], [-7.57, 0.91, 12.4], [-1.64, 0.91, 12.4], [-5.92, -1.85, 12.43], [-8.89, 3.28, 12.43], [-10.28, 0.95, 12.47], [-4.36, 0.95, 12.47], [-8.89, 1.71, 13.54], [-5.92, -3.42, 13.54], [-7.49, 2.48, 14.62], [-4.53, -2.66, 14.62], [-8.89, 0.15, 14.65], [-2.96, 0.15, 14.65], [-10.21, 2.52, 14.68], [-7.24, -2.61, 14.68], [-5.92, 0.0, 14.75], [-2.96, -5.13, 14.75], [-8.89, -1.71, 15.96], [-2.96, -1.71, 15.96], [-8.89, 1.71, 17.17], [-5.92, -3.42, 17.17], [-7.57, 4.33, 17.24], [-4.61, -0.8, 17.24], [-5.92, 1.57, 17.27], [-2.96, -3.56, 17.27], [-1.4, -0.76, 17.3], [-7.32, -0.76, 17.3], [-2.96, -5.13, 18.38], [-5.92, 0.0, 18.38], [-10.45, 0.76, 19.46], [-4.53, 0.76, 19.46], [-8.89, 3.57, 19.49], [-5.92, -1.57, 19.49], [-4.28, -4.32, 19.52], [-7.24, 0.81, 19.52], [-8.89, -1.71, 19.59], [-2.96, -1.71, 19.59], [-8.88, 1.73, 20.83], [-5.92, -3.43, 20.79], [-11.79, -0.01, 22.02], [-5.95, -0.09, 21.99], [-1.65, -2.42, 22.03], [-4.88, 2.5, 22.03], [-8.88, -0.12, 22.08], [-2.93, -0.08, 22.17], [-4.39, -2.39, 22.09], [-7.49, 2.71, 22.48], [-2.99, -1.73, 23.23], [-8.83, -1.7, 23.22], [-1.59, -0.99, 24.37], [-7.38, -0.96, 24.18], [-2.99, -3.34, 24.14], [-5.9, 1.88, 24.59], [-4.33, -0.89, 24.31], [-10.16, -0.91, 24.26], [-9.15, 1.57, 24.42], [-5.63, -3.66, 24.44], [-5.92, -0.1, 25.59], [-8.84, -8.51, 6.52], [-9.04, -5.02, 7.79], [-14.63, -5.21, 7.67], [-7.58, -2.67, 7.57], [-4.74, -7.84, 7.61], [-5.58, -5.19, 7.56], [-11.7, -5.29, 7.67], [-10.32, -2.41, 7.74], [-7.42, -7.24, 7.45], [-11.86, -6.83, 8.67], [-5.89, -6.84, 8.61], [-10.37, -6.19, 9.81], [-4.48, -6.21, 9.76], [-8.95, -3.28, 9.86], [-6.17, -8.4, 9.73], [-13.12, -5.93, 9.86], [-7.19, -5.89, 9.76], [-3.0, 1.72, 10.0], [-11.83, -3.42, 9.83], [-8.88, -5.13, 11.15], [-5.93, -10.26, 11.13], [-11.85, -6.84, 12.33], [-5.92, -6.84, 12.33], [-10.53, -4.22, 12.4], [-4.61, -4.22, 12.4], [-8.89, -6.98, 12.43], [-11.85, -1.85, 12.43], [-13.25, -4.18, 12.47], [-7.32, -4.18, 12.47], [-11.85, -3.42, 13.54], [-8.89, -8.55, 13.54], [-10.45, -2.66, 14.62], [-7.49, -7.79, 14.62], [-11.85, -4.99, 14.65], [-5.92, -4.99, 14.65], [-13.17, -2.61, 14.68], [-10.21, -7.74, 14.68], [-8.89, -5.13, 14.75], [-5.92, -10.26, 14.75], [-11.85, -6.84, 15.96], [-5.92, -6.84, 15.96], [-11.85, -3.42, 17.17], [-8.89, -8.55, 17.17], [-10.53, -0.8, 17.24], [-7.57, -5.94, 17.24], [-8.89, -3.56, 17.27], [-5.92, -8.69, 17.27], [-4.36, -5.89, 17.3], [-10.28, -5.89, 17.3], [-5.92, -10.26, 18.38], [-8.89, -5.13, 18.38], [-13.42, -4.37, 19.46], [-7.49, -4.37, 19.46], [-11.85, -1.57, 19.49], [-8.89, -6.7, 19.49], [-7.24, -9.46, 19.52], [-10.21, -4.32, 19.52], [-11.85, -6.84, 19.59], [-5.92, -6.84, 19.59], [-11.87, -3.42, 20.8], [-2.99, 1.71, 20.82], [-0.06, 0.01, 22.1], [-8.79, -5.06, 21.94], [-4.7, -7.63, 21.95], [-7.6, -2.47, 21.93], [-12.01, -5.26, 22.28], [-6.05, -5.26, 22.12], [-7.44, -7.58, 22.22], [-10.3, -2.45, 22.08], [-5.92, -6.86, 23.25], [-11.84, -6.83, 23.29], [-4.47, -6.07, 24.09], [-10.2, -6.23, 24.04], [-5.85, -8.5, 24.21], [-8.87, -3.35, 24.16], [-7.18, -6.04, 24.47], [-12.85, -5.97, 24.82], [-11.78, -3.05, 24.25], [-2.8, 1.61, 24.39], [-8.97, -5.11, 25.41], [-5.84, -9.31, 38.28], [-2.16, -0.17, 37.53], [-6.69, -3.92, 37.44], [-7.74, -6.1, 36.94], [-1.98, -2.78, 36.87], [-5.64, -7.37, 36.89], [-4.21, -1.43, 37.13], [-9.02, -8.31, 37.01], [-4.61, -3.69, 36.21], [-3.84, -6.22, 35.62], [-0.51, -0.78, 35.48], [-7.2, -8.41, 35.24], [-4.7, -0.82, 34.67], [-2.67, -3.85, 34.64], [-6.11, -3.34, 33.94], [-2.41, -0.45, 33.98], [-5.39, -5.6, 33.86], [-7.74, -6.0, 33.96], [-5.59, -8.89, 33.41], [-3.24, 1.7, 33.27], [-3.74, -2.65, 32.79], [-1.21, -1.83, 32.4], [-3.77, -6.46, 32.31], [-6.4, -7.27, 31.82], [-4.76, -1.03, 31.14], [-5.89, -3.18, 30.93], [-5.94, -9.97, 30.95], [-3.58, -4.35, 30.89], [-8.27, -8.67, 30.85], [-7.12, -5.32, 30.65], [-2.57, -0.87, 30.26], [-10.77, 1.79, 29.29], [-4.78, -8.03, 29.36], [-5.1, -5.34, 29.2], [-1.99, 1.03, 28.37], [-0.65, -1.07, 28.7], [-4.17, -0.47, 27.92], [-6.13, -8.08, 27.37], [-3.2, -2.61, 27.31], [-5.55, -2.94, 27.92], [-3.86, -5.74, 27.14], [-6.85, -5.8, 27.29], [-1.41, -0.96, 26.45], [-13.99, -4.57, 26.01], [-10.28, -6.74, 38.28], [-6.6, 2.39, 37.53], [-11.13, -1.35, 37.44], [-12.19, -3.53, 36.94], [-6.43, -0.22, 36.87], [-10.09, -4.8, 36.89], [-8.65, 1.14, 37.13], [-13.46, -5.74, 37.01], [-9.05, -1.12, 36.21], [-8.28, -3.65, 35.62], [-4.95, 1.79, 35.48], [-11.64, -5.84, 35.24], [-9.14, 1.74, 34.67], [-7.12, -1.28, 34.64], [-10.56, -0.78, 33.94], [-6.85, 2.11, 33.98], [-9.84, -3.03, 33.86], [-12.19, -3.43, 33.96], [-10.03, -6.32, 33.41], [-7.68, 4.27, 33.27], [-8.19, -0.08, 32.79], [-5.65, 0.74, 32.4], [-8.22, -3.89, 32.31], [-10.82, -4.65, 31.82], [-9.03, 1.56, 31.13], [-10.34, -0.54, 30.96], [-10.34, -7.32, 30.82], [-8.13, -1.8, 30.92], [-12.61, -6.11, 30.86], [-11.6, -2.72, 30.6], [-6.9, 1.81, 29.98], [-6.48, -0.79, 29.35], [-9.16, -5.12, 29.42], [-9.69, -2.51, 29.06], [-13.16, -5.53, 28.43], [-5.17, 1.75, 28.18], [-8.48, 2.09, 27.73], [-10.92, -5.1, 27.66], [-8.06, -0.26, 27.52], [-10.43, -0.32, 27.61], [-7.85, -3.59, 27.68], [-11.85, -2.84, 27.39], [-6.13, 3.11, 26.38], [-9.19, -7.12, 27.69]], "relaxed_positions_A": [[-5.88, -3.38, 6.52], [-6.08, 0.11, 7.79], [-11.67, -0.08, 7.67], [-4.62, 2.46, 7.57], [-1.78, -2.71, 7.61], [-2.62, -0.06, 7.56], [-8.74, -0.16, 7.67], [-7.36, 2.72, 7.74], [-4.46, -2.11, 7.45], [-8.9, -1.7, 8.67], [-2.93, -1.7, 8.61], [-7.41, -1.06, 9.81], [-1.52, -1.08, 9.76], [-5.98, 1.86, 9.86], [-3.21, -3.27, 9.73], [-10.15, -0.8, 9.86], [-4.23, -0.76, 9.76], [-5.96, -3.41, 10.0], [-8.87, 1.71, 9.83], [-5.92, -0.0, 11.15], [-2.97, -5.12, 11.13], [-8.89, -1.71, 12.33], [-2.96, -1.71, 12.33], [-7.57, 0.91, 12.4], [-1.64, 0.91, 12.4], [-5.92, -1.85, 12.43], [-8.89, 3.28, 12.43], [-10.28, 0.95, 12.47], [-4.36, 0.95, 12.47], [-8.89, 1.71, 13.54], [-5.92, -3.42, 13.54], [-7.49, 2.48, 14.62], [-4.53, -2.66, 14.62], [-8.89, 0.15, 14.65], [-2.96, 0.15, 14.65], [-10.21, 2.52, 14.68], [-7.24, -2.61, 14.68], [-5.92, 0.0, 14.75], [-2.96, -5.13, 14.75], [-8.89, -1.71, 15.96], [-2.96, -1.71, 15.96], [-8.89, 1.71, 17.17], [-5.92, -3.42, 17.17], [-7.57, 4.33, 17.24], [-4.61, -0.8, 17.24], [-5.92, 1.57, 17.27], [-2.96, -3.56, 17.27], [-1.4, -0.76, 17.3], [-7.32, -0.76, 17.3], [-2.96, -5.13, 18.38], [-5.92, 0.0, 18.38], [-10.45, 0.76, 19.46], [-4.53, 0.76, 19.46], [-8.89, 3.57, 19.49], [-5.92, -1.57, 19.49], [-4.28, -4.32, 19.52], [-7.24, 0.81, 19.52], [-8.89, -1.71, 19.59], [-2.96, -1.71, 19.59], [-8.87, 1.74, 20.83], [-5.92, -3.43, 20.79], [-11.77, 0.01, 22.01], [-5.94, -0.09, 21.96], [-1.67, -2.46, 22.02], [-4.91, 2.5, 22.0], [-8.8, -0.1, 22.12], [-2.9, -0.09, 22.14], [-4.41, -2.39, 22.11], [-7.51, 2.78, 22.48], [-2.99, -1.73, 23.23], [-8.82, -1.7, 23.23], [-1.56, -1.0, 24.34], [-7.31, -1.09, 24.19], [-3.01, -3.33, 24.15], [-5.97, 1.87, 24.55], [-4.3, -0.83, 24.3], [-10.12, -0.89, 24.27], [-9.13, 1.63, 24.41], [-5.69, -3.59, 24.36], [-5.91, -0.09, 25.58], [-8.84, -8.51, 6.52], [-9.04, -5.02, 7.79], [-14.63, -5.21, 7.67], [-7.58, -2.67, 7.57], [-4.74, -7.84, 7.61], [-5.58, -5.19, 7.56], [-11.7, -5.29, 7.67], [-10.32, -2.41, 7.74], [-7.42, -7.24, 7.45], [-11.86, -6.83, 8.67], [-5.89, -6.84, 8.61], [-10.37, -6.19, 9.81], [-4.48, -6.21, 9.76], [-8.95, -3.28, 9.86], [-6.17, -8.4, 9.73], [-13.12, -5.93, 9.86], [-7.19, -5.89, 9.76], [-3.0, 1.72, 10.0], [-11.83, -3.42, 9.83], [-8.88, -5.13, 11.15], [-5.93, -10.26, 11.13], [-11.85, -6.84, 12.33], [-5.92, -6.84, 12.33], [-10.53, -4.22, 12.4], [-4.61, -4.22, 12.4], [-8.89, -6.98, 12.43], [-11.85, -1.85, 12.43], [-13.25, -4.18, 12.47], [-7.32, -4.18, 12.47], [-11.85, -3.42, 13.54], [-8.89, -8.55, 13.54], [-10.45, -2.66, 14.62], [-7.49, -7.79, 14.62], [-11.85, -4.99, 14.65], [-5.92, -4.99, 14.65], [-13.17, -2.61, 14.68], [-10.21, -7.74, 14.68], [-8.89, -5.13, 14.75], [-5.92, -10.26, 14.75], [-11.85, -6.84, 15.96], [-5.92, -6.84, 15.96], [-11.85, -3.42, 17.17], [-8.89, -8.55, 17.17], [-10.53, -0.8, 17.24], [-7.57, -5.94, 17.24], [-8.89, -3.56, 17.27], [-5.92, -8.69, 17.27], [-4.36, -5.89, 17.3], [-10.28, -5.89, 17.3], [-5.92, -10.26, 18.38], [-8.89, -5.13, 18.38], [-13.42, -4.37, 19.46], [-7.49, -4.37, 19.46], [-11.85, -1.57, 19.49], [-8.89, -6.7, 19.49], [-7.24, -9.46, 19.52], [-10.21, -4.32, 19.52], [-11.85, -6.84, 19.59], [-5.92, -6.84, 19.59], [-11.87, -3.41, 20.8], [-2.99, 1.72, 20.83], [-0.06, 0.0, 22.07], [-8.82, -5.05, 21.92], [-4.75, -7.64, 21.94], [-7.63, -2.51, 21.91], [-11.99, -5.22, 22.34], [-6.09, -5.25, 22.16], [-7.49, -7.53, 22.3], [-10.32, -2.38, 22.07], [-5.91, -6.86, 23.26], [-11.83, -6.84, 23.29], [-4.44, -6.07, 24.05], [-10.18, -6.32, 24.05], [-5.83, -8.51, 24.22], [-8.93, -3.38, 24.12], [-7.11, -6.04, 24.61], [-12.83, -5.99, 24.87], [-11.78, -3.06, 24.24], [-2.76, 1.58, 24.41], [-8.99, -5.11, 25.4], [-5.84, -9.39, 38.26], [-2.15, -0.26, 37.51], [-6.68, -4.0, 37.41], [-7.74, -6.18, 36.91], [-1.98, -2.87, 36.85], [-5.64, -7.45, 36.87], [-4.2, -1.51, 37.11], [-9.01, -8.4, 36.98], [-4.6, -3.77, 36.18], [-3.83, -6.3, 35.6], [-0.5, -0.87, 35.46], [-7.2, -8.5, 35.22], [-4.7, -0.91, 34.65], [-2.67, -3.93, 34.61], [-6.11, -3.43, 33.92], [-2.4, -0.54, 33.96], [-5.39, -5.69, 33.84], [-7.74, -6.08, 33.94], [-5.59, -8.98, 33.39], [-3.23, 1.61, 33.24], [-3.74, -2.73, 32.77], [-1.21, -1.91, 32.38], [-3.77, -6.54, 32.29], [-6.38, -7.35, 31.8], [-4.73, -1.11, 31.11], [-5.89, -3.25, 30.92], [-5.93, -10.05, 30.89], [-3.65, -4.48, 30.85], [-8.25, -8.77, 30.86], [-7.11, -5.41, 30.62], [-2.52, -1.04, 30.19], [-10.82, 1.61, 29.26], [-4.74, -8.08, 29.34], [-5.19, -5.43, 29.08], [-2.07, 0.93, 28.37], [-0.57, -1.09, 28.69], [-4.24, -0.54, 27.96], [-6.18, -8.15, 27.42], [-3.15, -2.61, 27.29], [-5.5, -3.02, 27.88], [-3.87, -5.76, 27.07], [-6.67, -5.87, 26.94], [-1.36, -0.97, 26.44], [-13.98, -4.56, 26.0], [-10.28, -6.83, 38.26], [-6.6, 2.31, 37.51], [-11.13, -1.44, 37.41], [-12.18, -3.62, 36.91], [-6.42, -0.3, 36.85], [-10.08, -4.89, 36.87], [-8.65, 1.05, 37.11], [-13.46, -5.83, 36.98], [-9.05, -1.21, 36.18], [-8.28, -3.74, 35.6], [-4.95, 1.7, 35.46], [-11.64, -5.93, 35.22], [-9.14, 1.66, 34.65], [-7.11, -1.37, 34.61], [-10.55, -0.86, 33.92], [-6.85, 2.03, 33.96], [-9.83, -3.12, 33.84], [-12.18, -3.52, 33.94], [-10.03, -6.41, 33.39], [-7.68, 4.18, 33.24], [-8.18, -0.17, 32.77], [-5.65, 0.65, 32.38], [-8.21, -3.98, 32.29], [-10.82, -4.76, 31.81], [-9.04, 1.46, 31.1], [-10.34, -0.63, 30.95], [-10.32, -7.38, 30.68], [-8.15, -1.9, 30.9], [-12.59, -6.21, 30.77], [-11.58, -2.81, 30.6], [-6.87, 1.65, 29.97], [-6.49, -0.93, 29.33], [-9.14, -5.15, 29.42], [-9.69, -2.54, 29.02], [-13.13, -5.49, 28.34], [-5.08, 1.75, 28.21], [-8.51, 1.98, 27.83], [-10.86, -5.09, 27.63], [-8.04, -0.36, 27.49], [-10.42, -0.37, 27.48], [-7.78, -3.72, 27.67], [-11.84, -2.86, 27.35], [-6.19, 3.06, 26.44], [-9.08, -7.12, 27.65]], "largest_force_eV_per_A": 0.121}, "notes_on_the_results": {"warnings": ["Ba₂CaWO₆'s bare levels, and so the dipole, are those of its partly filled plane, and may be far from a real surface's. So may the line-up, where the crystals hardly bond.", "The joined cell has rearranged, moving an atom of Pd in Pd₇Se₄ by 1.7 Å, and another search could end elsewhere.", "Alone, the slab of Pd₇Se₄ has rearranged, moving an atom of Se by 2.0 Å. Its bare levels are that slab's, and the work is measured against it."]}, "run_times": ["structure search with the learned potential PET-MAD and D3 (248 atoms): 1,283 s on 16 vCPUs (AMD EPYC).", "r²SCAN+rVV10 potentials and edges of a bulk crystal in our DFT code (10 atoms): 16 s on 16 vCPUs (Intel Xeon).", "HSE06 band edges of a bulk crystal in our DFT code (10 atoms): 11 s on 16 vCPUs (AMD EPYC).", "r²SCAN+rVV10 relaxation of a slab in our DFT code, 7 runs (88 to 248 atoms): 242 to 4,003 s each on 16 vCPUs (Intel Xeon).", "r²SCAN+rVV10 single point of a slab in our DFT code, 3 runs (248 atoms): 922 to 989 s each on 60 vCPUs (Intel Xeon).", "r²SCAN+rVV10 single point of a slab in our DFT code, 4 runs (88 to 160 atoms): 193 to 483 s each on 16 vCPUs (Intel Xeon)."]}